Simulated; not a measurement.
{"title": "Diffusion of Ar through RhAl, as an interstitial", "series": ["Ar in intermetallic compounds, between the sites", "Light impurities in RhAl, between the sites"], "method": "Plane-wave PAW DFT in VASP 6.6.1, in a neutral periodic cell of the ideal crystal, of fixed size, with no spin–orbit coupling. The supercells have no spin, though PBEsol tested the guest's main structures for a moment. The learned potentials PET-OMat-S 1.0 and PET-MAD-S 1.6 proposed structures and shaped the optimiser's steps, and give none of the values. r²SCAN relaxed them with quicker settings: a coarse 2×2×2 k-mesh, a smearing of 0.2 eV, a cutoff of 400 eV, and softer PAW datasets, some with fewer semicore shells. Those also gave the guest's force constants, by central differences with the host held still. Its final energies are single points at 500 eV, with the recommended or harder datasets, on a 5×5×5 mesh in the coarse mesh's density (Harris's energy), extrapolated from a smearing of 0.1 eV to none. For those each structure was given any symmetry that it had within 0.1 Å, and stretched to those datasets' lattice, which was relaxed at 800 eV. r²SCAN+rVV10, PBEsol and RPBE gave single points at those structures on the coarse mesh, stretched to each one's own lattice (for r²SCAN+rVV10 only to first order, by the pressure), and take r²SCAN's correction for the mesh and its force constants. Each relaxed its own gases and elements.", "search": "Between them the potentials found 10 forms and tried 76 paths. r²SCAN's runs on those that could matter numbered 23 for single points, 4 for relaxations and 4 for searches for saddles. Each new saddle that converged was followed down to its ends. Twenty random cases were searched again, harder and from another seed but with the same potentials. They gave no path that was over 0.02 eV (1%) lower. The guest may push out a host atom that stays near, but the crystal has no other defect. In a real film, grain boundaries are often much faster than the lattice.", "definitions": "A migration barrier is the highest saddle of the lowest path found on which the guest can travel without end in those directions, over its lowest form. Directions are on the conventional cell's three axes. The diffusivity is a lone interstitial's, from harmonic transition-state theory for each hop found, summed over the crystal's network of them. It counts only the guest's own vibrations, and leaves out the host's, tunnelling, recrossing, expansion, melting and changes of phase. The theory fails where a barrier is under a few kT, and an error of 0.1 eV is 0.75 decades at 400 °C. The activation energy and D₀ are those of the tangent to ln D against 1/kT. The permeability is the interstitials' steady flux times a film's thickness, with 1 bar of each named gas on one side and no guest on the other. It assumes a dilute solution, surfaces in equilibrium with the gases, and that no compound of the guest forms, so under a reactive gas it's only a coefficient, to be scaled down to the guest's real activity. A relaxation volume is the defect's swelling of the crystal at a fixed shape: the rise in the cell's pressure times its volume, over the bulk modulus for an even scaling of the perfect crystal. A free crystal's can differ much where the crystal is anisotropic or its atoms shift under pressure, and a small one even in sign. The strain energy is roughly what the even swelling would release, and hasn't been taken off.", "known_errors": "We found no sound measurement for this sort of guest and host, so these values are unchecked. In tests, a still finer mesh moved barriers by up to 0.04 eV (3%) in eight cases, harder datasets at 600 eV by up to 0.01 eV (1%) in six, and a self-consistent density by as much in five. The fine mesh's own correction can be 0.2 eV (about 10%), so the path that the coarse one chose may not be quite the lowest. The cell's size wasn't tested. Relaxation volumes come from the coarse mesh, and were up to 12% off for five interstitials, and probably about 20% for copper's vacancy, though one doubtful test gave 50%. A hop that seemed to lie well under the highest had only one single point, which can miss its top.", "doubts": ["Some of these results are doubtful; see the notes after them."], "host": {"name": "RhAl", "structure": "CsCl type", "space_group": "Pm-3m (221)", "r²SCAN lattice constants, Å": [2.979, 2.979, 2.979], "r²SCAN bulk modulus, under a uniform stretch with no relaxation, GPa": 214, "supercell": "108 sites, about 13 Å or more from their images", "formation energy, eV per atom": {"r²SCAN": -1.17, "r²SCAN+rVV10": -1.16, "PBEsol": -1.09, "RPBE": -1.07}, "r²SCAN mean Bader charges, e": {"Rh": -2.08, "Al": 2.08}}, "traps": "In r²SCAN, the Al vacancy binds this guest by 7.06 eV. In r²SCAN, the Rh vacancy binds this guest by 6.19 eV. With vacancies in equilibrium, r²SCAN has at most about 10^-37 of the guests as interstitials at 400 °C. So a measured diffusivity would be that much lower, unless the guest moves faster with vacancies, which wasn't calculated. Such traps lower the effective diffusivity, but not the steady permeation by interstitials.", "values": {"migration barrier in all three dimensions, eV": {"static": {"r²SCAN": 0.25, "r²SCAN+rVV10": 0.25, "PBEsol": 0.21, "RPBE": 0.18}, "with zero-point energies": {"r²SCAN": 0.23, "r²SCAN+rVV10": 0.24, "PBEsol": 0.19, "RPBE": 0.17}}, "agreement": "r²SCAN, r²SCAN+rVV10, PBEsol and RPBE put the lowest static barrier from 0.18 to 0.25 eV, a spread of 28% of r²SCAN's value.", "diffusivity": {"log₁₀ D, with D in m²/s": {"100 °C": {"r²SCAN": -10.3, "r²SCAN+rVV10": -10.4, "PBEsol": -9.8, "RPBE": -9.4}, "400 °C": {"r²SCAN": -8.9, "r²SCAN+rVV10": -8.9, "PBEsol": -8.6, "RPBE": -8.4}, "800 °C": {"r²SCAN": -8.2, "r²SCAN+rVV10": -8.2, "PBEsol": -8.1, "RPBE": -7.9}}, "activation energy at 400 °C, eV": {"r²SCAN": 0.24, "r²SCAN+rVV10": 0.25, "PBEsol": 0.2, "RPBE": 0.17}, "log₁₀ D₀ at 400 °C, with D₀ in m²/s": {"r²SCAN": -7.0, "r²SCAN+rVV10": -7.1, "PBEsol": -7.1, "RPBE": -7.1}}, "log₁₀ of the permeability, in atoms m⁻¹ s⁻¹": {"under Ar": {"100 °C": {"r²SCAN": -168.9, "r²SCAN+rVV10": -168.5, "PBEsol": -157.7, "RPBE": -160.5}, "400 °C": {"r²SCAN": -86.7, "r²SCAN+rVV10": -86.5, "PBEsol": -80.6, "RPBE": -82.1}, "800 °C": {"r²SCAN": -48.6, "r²SCAN+rVV10": -48.5, "PBEsol": -44.8, "RPBE": -45.7}}}}, "the lowest form, in r²SCAN": {"form": "The guest lies 1.62 Å from the nearest site, which is one of Al.", "guest's nearest atoms' distances, Å": {"Al": [2.17, 2.17], "Rh": [2.23, 2.23, 2.74, 2.74]}, "guest's Bader charge, e": -0.46, "guest's Bader volume, Å³": 13.2, "quanta of the guest's vibrations, meV": [35, 38, 41], "relaxation volume, Å³": 30.1, "strain energy of the fixed cell, eV": 0.42, "atoms around the guest (x y z from it, Å)": "Al 0.89 1.98 0.00; Al 0.89 -1.98 0.00; Rh -1.11 0.00 1.93; Rh -1.11 0.00 -1.93; Rh 2.27 0.00 -1.54; Rh 2.27 0.00 1.54; Al -2.42 -1.49 0.00; Al -2.42 1.49 0.00; Al 0.65 -1.47 3.00; Al 0.65 1.47 -3.00; Al 0.65 -1.47 -3.00; Al 0.65 1.47 3.00; Rh -0.85 -2.96 -1.50; Rh -0.85 -2.96 1.50; Rh -0.85 2.96 -1.50; Rh -0.85 2.96 1.50"}, "the highest saddle for travel in all three dimensions, in r²SCAN": {"on a hop in which": "the guest moves 1.2 Å", "form": "The guest lies 1.56 Å from the nearest site, which is one of Rh.", "guest's nearest atoms' distances, Å": {"Al": [2.16, 2.45, 2.45, 2.72], "Rh": [2.16, 2.16]}, "guest's Bader charge, e": -0.48, "guest's Bader volume, Å³": 13.3, "quanta of the guest's vibrations across the path, meV": [38, 54], "relaxation volume, Å³": 30.9, "strain energy of the fixed cell, eV": 0.45, "atoms around the guest (x y z from it, Å)": "Al 1.53 1.53 0.00; Rh -0.41 -0.41 2.08; Rh -0.41 -0.41 -2.08; Al -2.06 1.33 0.00; Al 1.33 -2.06 0.00; Al -1.93 -1.93 0.00; Rh -0.33 2.65 -1.50; Rh 2.65 -0.33 -1.50; Rh -0.33 2.65 1.50; Rh 2.65 -0.33 1.50; Al 1.19 1.19 -3.04; Al 1.19 1.19 3.04"}, "path": {"about": "These hops can be repeated without end, with any steps between forms that differ by under 0.35 Å, which are taken to have no barrier and aren't listed. Energies here are r²SCAN's with the quicker settings, which can be 0.1 eV or more off, over form A, which is the lowest. A form with no energy wasn't fully relaxed in DFT, and its shape may be a learned potential's.", "forms": {"A": {"energy, eV": 0.0, "form": "The guest lies 1.62 Å from the nearest site, which is one of Al.", "guest's nearest atoms' distances, Å": {"Al": [2.17, 2.17], "Rh": [2.23, 2.23, 2.74, 2.74]}}}, "hops": [{"from": "A", "to": "A", "in which": "the guest moves 0.91 Å", "top, eV": 0.09}, {"from": "A", "to": "A", "in which": "the guest moves 1.2 Å", "top, eV": 0.24}]}, "notes_on_the_results": {"doubts": ["The fixed cell holds 0.42 eV of strain with the lowest interstitial, and in a larger one its energy would probably be lower by half of that or more.", "The fixed cell holds 0.45 eV of strain with the highest saddle, and in a larger one its energy would probably be lower by half of that or more."]}, "run_times": ["a perfect crystal, relaxed in r²SCAN in VASP, 4 runs (1 to 2 atoms): 44 to 87 s each on 32 vCPUs (AMD EPYC, Intel Xeon).", "a perfect crystal, relaxed in PBEsol in VASP, 3 runs (1 to 2 atoms): 27 to 45 s each on 32 vCPUs (AMD EPYC).", "a perfect crystal, relaxed in RPBE in VASP, 3 runs (1 to 2 atoms): 27 to 59 s each on 32 vCPUs (AMD EPYC).", "a perfect crystal, relaxed in r²SCAN+rVV10 in VASP, 3 runs (1 to 2 atoms): 52 to 92 s each on 32 vCPUs (AMD EPYC).", "a reference gas, relaxed in r²SCAN in VASP, with its vibrations (1 atoms): 55 s on 16 vCPUs (AMD EPYC).", "a reference gas, relaxed in PBEsol in VASP, with its vibrations (1 atoms): 25 s on 16 vCPUs (Intel Xeon).", "a reference gas, relaxed in RPBE in VASP, with its vibrations (1 atoms): 31 s on 16 vCPUs (AMD EPYC).", "a reference gas, relaxed in r²SCAN+rVV10 in VASP, with its vibrations (1 atoms): 80 s on 16 vCPUs (Intel Xeon).", "single points in r²SCAN and r²SCAN+rVV10 in VASP, with Bader charges by critic2, and r²SCAN's levels on the fine mesh, 5 runs (108 to 109 atoms): 2,044 to 5,176 s each on 32 vCPUs (AMD EPYC, Intel Xeon).", "a PBEsol single point in VASP, on the coarse mesh, 5 runs (108 to 109 atoms): 612 to 939 s each on 16 vCPUs (AMD EPYC, Intel Xeon).", "a RPBE single point in VASP, on the coarse mesh, 5 runs (108 to 109 atoms): 725 to 1,680 s each on 16 vCPUs (AMD EPYC, Intel Xeon).", "a search for forms and paths with the learned potential PET-OMat-S 1.0, which only proposes structures (109 atoms): 536 s on 8 vCPUs (AMD EPYC).", "a search for forms and paths with the learned potential PET-MAD-S 1.6, which only proposes structures (109 atoms): 348 s on 8 vCPUs (Intel Xeon).", "the choice of the next runs, with any further paths from the learned potential PET-OMat-S 1.0, 10 runs: 3 to 65 s each on 4 vCPUs (AMD EPYC, Intel Xeon).", "a r²SCAN single point in VASP, to screen a proposed structure, 23 runs (109 atoms): 368 to 933 s each on 16 vCPUs (AMD EPYC, Intel Xeon).", "a r²SCAN relaxation in VASP, with the guest's force constants, 4 runs (109 atoms): 2,161 to 4,229 s each on 32 vCPUs (AMD EPYC, Intel Xeon).", "a r²SCAN search for a saddle in VASP, with the guest's force constants and a descent to its ends, 4 runs (109 atoms): 1,776 to 3,590 s each on 32 vCPUs (AMD EPYC, Intel Xeon).", "PBEsol single points in VASP, with and without spin, 2 runs (109 atoms): 1,077 to 1,145 s each on 16 vCPUs (AMD EPYC, Intel Xeon)."]}